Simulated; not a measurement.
{"formula": "LaNiPdGa2", "space_group": "P4/nmm", "property": "plasma frequency and Fermi velocity", "method": {"name": "r²SCAN", "program": "The DFT code and BoltzTraP2 26.3.1", "known_error": "In our tests on 28 metals, its plasma frequencies missed the measured ones by 13% in the median and were mostly too high, most of all in the magnets Fe and FeSn, at 1.7 and 2.6 times the measured."}, "notes": ["BoltzTraP2 interpolated the bands from 720 irreducible k-points. The sums over the Fermi surface are at 300 K, without spin–orbit coupling. The plasma frequency is Drude's, unscreened. All electrons are taken to have one mean free path λ, which isn't calculated. Correlations that make electrons heavier are left out."], "structure": {"origin_choice": 2, "cell": {"a": 4.267, "c": 10.058}, "sites": [["La", "2c", 0.25, 0.25, 0.2604], ["Ni", "2c", 0.25, 0.25, 0.6235], ["Pd", "2a", 0.75, 0.25, 0], ["Ga", "2b", 0.75, 0.25, 0.5], ["Ga", "2c", 0.25, 0.25, 0.8616]], "relaxed_in": "r²SCAN", "starting_structure": "a guess, made by putting other elements into another crystal's structure, and relaxing or resizing it with learned potentials"}, "values": {"plasma_frequency_eV": 4.04, "rms_fermi_velocity_1e5_m_per_s": 3.61, "resistivity_times_mean_free_path_1e-16_ohm_m2": 12.0, "lowest_plasma_frequency_eV": 2.76, "highest_plasma_frequency_eV": 4.54, "resistivity_times_mean_free_path_along_best_axis_1e-16_ohm_m2": 9.32, "resistivity_times_mean_free_path_along_worst_axis_1e-16_ohm_m2": 28.1}, "ground_state": {"method": "r²SCAN", "program": "dft", "energy_above_hull_meV_per_atom": 4, "magnetic_order": "none"}, "notes_on_the_results": {"notes": ["The plasma frequency is 4.54 eV in the ab plane and 2.76 along c, with a root mean square of 4.04. On their own k-mesh, these sums have 0.88 states per eV and atom at the Fermi level.", "The resistivity times λ is 9.32 × 10⁻¹⁶ Ω m² in the ab plane and 28.1 along c, with a harmonic mean of 12.0."]}, "run_times": {"this_property": ["r²SCAN single point with band energies (10 atoms, 256 k-points, bands at 50 k-points): 22 s on 4 vCPUs (AMD EPYC).", "r²SCAN single point with band energies, 6 runs (10 atoms, 256 k-points): from 13 s (bands at 126 k-points) to 23 s (bands at 320 k-points) on 16 vCPUs (AMD EPYC), summing to 1.9 min.", "BoltzTraP2, band interpolation and Boltzmann transport, 4 runs (10 atoms, 10 bands): from 4 s (50 irreducible k-points) to 7 s (720 irreducible k-points) on 4 vCPUs (Intel Xeon), summing to 20 s.", "Together these used 33 vCPU-minutes."]}}